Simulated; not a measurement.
{"material": "P6₃/mmc Ta₄AlC₃(0001) on Pmn2₁ Cu₂MgSiS₄(010)", "family": "metals on semiconductors and insulators", "design": {"substrate": "Cu2MgSiS4", "film": "Ta4AlC3", "fit": 1}, "method": "One abrupt interface between two stoichiometric slabs in vacuum, at 0 K, with the film strained to the substrate. Indices are on the axes of each space group's standard setting. Each crystal was relaxed beforehand in r²SCAN+rVV10 in VASP. The learned potential PET-MAD ranked its faces and endings, and with D3 chose the arrangement, and but for magnetic metals and some other magnets set the film's thinning and inner displacements and each slab's far face, which DFT holds as they are. r²SCAN+rVV10 in our DFT code (PAW, 480 eV, dipole correction) relaxed up to 6 Å on each side of the interface, and the same atoms of each slab alone, for up to three pairs of endings. The values are those of the pair with the highest work of separation less the cost of its two cuts, which is the potential's less what the bare slabs gain in DFT. Band edges are those of the unstrained bulk crystals in HSE06, plus any spin–orbit shift from r²SCAN in VASP, lined up by the atoms' potentials in each slab's middle, and followed to the interface along any field there.", "check_against_measurements": {"summary": "The barriers were compared with published measurements on 249 pairs, whatever face was measured and with a pair's two barriers related by its measured gap, and were 0.45 eV off for electrons and 0.53 for holes (root mean square), with the largest misses on wide gaps. Their differences between two substrates under one metal beat predicting none, though for electrons only narrowly without the gaps of over 5 eV, but those between two metals on one substrate didn't: they were 0.44 eV off against 0.38, though 70% of those measured at 0.2 eV or more had the right sign. The works were compared with those of 62 pairs, mostly from liquid drops on ceramics or glass and then raised by 28% (the median by which the solid metals' calculated surface energies exceed their liquids' measured surface tensions), and were 0.76 J/m² too high on average, most of all on nitrides, SiC and diamond, and their differences were worse than predicting none (1.04 against 0.54 J/m²). The dipole is unchecked. Where two metals' barriers were calculated to differ by 0.65 eV or more, the measured difference was typically a third of that, so a ranking of metals is the calculation's, and may not hold in real contacts. The 25 electron barriers that were calculated at 0.6 eV or less, with 1.5 eV or more for holes, were 0.5 eV too low on average. About a fifth of the library was added after this comparison: most of its magnets, ordered alloys and semimetals, every crystal of over 24 atoms, and those with Pr, Nd or a noble gas. Eleven electron barriers with those metals, seven of them Cr's, were then 0.77 eV off, or 0.43 without Cr on BN, which was 2.2 eV too low. Three more were stopped unfinished.", "properties": {"electron barrier": {"bar": "missed, with an error in a change of substrate of 0.63 eV, against a bar of 0.40 and 1.31 for predicting no change", "least_change_taken_as_resolved": "0.65 eV"}, "hole barrier": {"bar": "missed, with an error in a change of substrate of 0.80 eV, against a bar of 0.40 and 1.71 for predicting no change", "least_change_taken_as_resolved": "0.8 eV"}}, "failed": {"a barrier's change between two metals on one substrate": "an error of 0.44 eV, against a bar of 0.40 and 0.38 for predicting no change", "work of separation": "an error in a change of 1.04 J/m², against a bar of 0.45 and 0.54 for predicting no change"}}, "known_limit": "Against measurements of liquid metals on crystals with a gap, this method's works of separation did worse than predicting no change. They are those of ideal, clean faces, and can be many times the measured ones, above all on diamond, SiC and nitrides.", "warnings": ["Nothing tests how far the two crystals would react in time, or whether this interface could be grown. Other faces, endings or oxygen contents can give very different values."], "caution": "Some of these results are doubtful; see the notes after them.", "substrate": {"formula": "Cu2MgSiS4", "space_group": "Pmn2_1", "lattice_lengths_A": [7.507, 6.385, 6.154], "face": "(010)", "cells_in_the_ending": 1, "outer_planes_before_relaxing": "Cu₂S₂, MgSiS at 1.0 Å, S at 1.3 Å", "on_the_relaxed_bare_face": "each element's outermost atom lies at a depth of 0.0 Å for S, 0.7 Å for Cu, 1.0 Å for Si and 1.2 Å for Mg", "hse06_gap_eV": 3.11, "r2scan_rvv10_gap_without_spin_orbit_coupling_eV": 2.24, "spin_orbit_coupling_included": true, "bare_ionisation_energy_eV": 6.01, "bare_electron_affinity_eV": 2.91}, "film": {"formula": "Ta4AlC3", "space_group": "P6_3/mmc", "lattice_lengths_A": [3.118, 3.118, 24.13], "face": "(0001)", "cells_in_the_ending": 1, "outer_planes_before_relaxing": "Ta, C at 1.2 Å, Ta at 2.5 Å", "on_the_relaxed_bare_face": "each element's outermost atom lies at a depth of 0.0 Å for Ta, 1.1 Å for C and 9.7 Å for Al", "note": "The lattice lengths are the unstrained crystal's, and the bare levels the strained film's.", "bare_work_function_eV": 4.92}, "fit": "16 cells of Ta₄AlC₃(0001) on 3 of Cu₂MgSiS₄(010), with [11-20] along [001], in 138.6 Å² and 272 atoms; the film is strained by +4.2% and −1.3% in the plane and −1.1% along its normal", "values": {"electron_barrier_eV": 1.45, "hole_barrier_eV": 1.66, "work_of_separation_J_per_m2": 1.89, "shortest_distance_across_A": 2.49, "interface_dipole_eV": 0.56}, "standard_errors": {}, "definitions": {"electron_barrier_eV": "The substrate's conduction edge less the Fermi level.", "hole_barrier_eV": "The Fermi level less the substrate's valence edge.", "work_of_separation_J_per_m2": "The energy to part the interface into two relaxed slabs, with the film still strained.", "shortest_distance_across_A": "The shortest distance between an atom of the substrate and one of the film.", "interface_dipole_eV": "How far joining raises the film's levels against the substrate's, from where a common vacuum level puts them."}, "search": ["the learned potential PET-MAD, with D3's dispersion, relaxed 32 placings of 2 pairs of endings, and has a work of separation of 2.19 J/m² for this one", "Cu₂MgSiS₄ ends, before relaxing and in one cell of its face, in Cu₂S₂, MgSiS at 1.0 Å, S at 1.3 Å", "Ta₄AlC₃ ends, before relaxing and in one cell of its face, in Ta, C at 1.2 Å, Ta at 2.5 Å"], "other_endings": ["in the same DFT with Ta₄AlC₃ ending in Al, Ta at 2.2 Å, which ranks 0.58 J/m² behind: electron barrier 1.34 eV, hole barrier 1.77 eV, dipole +0.17 eV and work of separation 1.33 J/m², with a bare work function of 4.42 eV for Ta₄AlC₃ and Al–Cu nearest across (its joined cell's furthest atom, of Cu, moved 1.37 Å; less sure, for a rearranged joined cell and the start of a reaction or of mixing)"], "bonding": "shortest distance across 2.49 Å (Ta–S, the film's atom first); contacts within 1.17 times their covalent radii and 0.7 Å of both atoms' shortest: Ta–S 9.4 per nm² at 2.49–2.83 Å, Ta–Cu 13.0 per nm² at 2.54–2.95 Å, Ta–Si 0.7 per nm² at 2.62 Å, Ta–Mg 0.7 per nm² at 3.25 Å", "structure": {"cell_A": [[6.154, 0.0, 0.0], [0.0, 22.52, 0.0], [0.0, 0.0, 43.2]], "symbols": "S S Cu Cu S Si Mg S S Mg Si S Cu Cu S S S S Cu Cu S Si Mg S S Mg Si S Cu Cu S S S S Cu Cu S Si Mg S S Mg Si S Cu Cu S S S S Cu Cu S Si Mg S S Mg Si S Cu Cu S S S S Cu Cu S Si Mg S S Mg Si S Cu Cu S S S S Cu Cu S Si Mg S S Mg Si S Cu Cu S S S S Cu Cu S Si Mg S S Mg Si S Cu Cu S S S S Cu Cu S Si Mg S S Mg Si S Cu Cu S S S S Cu Cu S Si Mg S S Mg Si S Cu Cu S S Al Ta C Ta C Ta C Ta Al Ta C Ta C Ta C Ta Al Ta C Ta C Ta C Ta Al Ta C Ta C Ta C Ta Al Ta C Ta C Ta C Ta Al Ta C Ta C Ta C Ta Al Ta C Ta C Ta C Ta Al Ta C Ta C Ta C Ta Al Ta C Ta C Ta C Ta Al Ta C Ta C Ta C Ta Al Ta C Ta C Ta C Ta Al Ta C Ta C Ta C Ta Al Ta C Ta C Ta C Ta Al Ta C Ta C Ta C Ta Al Ta C Ta C Ta C Ta Al Ta C Ta C Ta C Ta", "substrate_atoms": 144, "positions_from_the_learned_potential_A": [[0.74, 1.72, 7.09], [0.74, 5.78, 7.1], [2.82, 1.86, 7.81], [2.82, 5.64, 7.82], [4.04, 22.52, 8.0], [0.05, 22.52, 8.13], [0.13, 3.75, 8.33], [3.8, 3.75, 8.48], [0.68, 0.0, 10.21], [3.14, 0.0, 10.31], [3.12, 3.75, 10.52], [0.99, 3.75, 10.62], [0.01, 1.83, 11.38], [0.01, 5.68, 11.38], [3.89, 2.02, 11.51], [3.89, 5.49, 11.51], [0.8, 1.72, 13.56], [0.8, 5.79, 13.56], [3.07, 1.9, 13.66], [3.07, 5.61, 13.66], [4.06, 0.0, 14.47], [0.05, 0.0, 14.58], [0.06, 3.75, 14.72], [3.76, 3.75, 14.82], [0.69, 0.0, 16.62], [3.14, 0.0, 16.71], [3.12, 3.75, 16.86], [0.99, 3.75, 16.96], [6.15, 1.86, 17.78], [6.15, 5.65, 17.78], [3.88, 2.03, 17.88], [3.88, 5.47, 17.88], [0.85, 1.62, 19.89], [0.8, 5.84, 19.89], [3.1, 1.89, 20.05], [3.06, 5.74, 20.0], [4.11, 22.42, 20.54], [0.05, 22.42, 20.9], [6.14, 3.72, 20.76], [3.71, 3.82, 21.09], [0.56, 0.02, 22.97], [2.93, 0.14, 22.57], [2.99, 3.74, 23.09], [0.87, 3.79, 23.03], [5.86, 2.42, 24.44], [0.77, 5.6, 24.48], [3.69, 1.95, 23.94], [3.92, 5.25, 24.5], [0.74, 9.23, 7.09], [0.74, 13.29, 7.1], [2.82, 9.37, 7.81], [2.82, 13.15, 7.82], [4.04, 7.5, 8.0], [0.05, 7.51, 8.13], [0.13, 11.26, 8.33], [3.8, 11.26, 8.48], [0.68, 7.51, 10.21], [3.14, 7.51, 10.31], [3.12, 11.26, 10.52], [0.99, 11.26, 10.62], [0.01, 9.34, 11.38], [0.01, 13.19, 11.38], [3.89, 9.53, 11.51], [3.89, 12.99, 11.51], [0.8, 9.23, 13.56], [0.8, 13.29, 13.56], [3.07, 9.4, 13.66], [3.07, 13.12, 13.66], [4.06, 7.51, 14.47], [0.05, 7.51, 14.58], [0.06, 11.26, 14.72], [3.76, 11.26, 14.82], [0.69, 7.51, 16.62], [3.14, 7.51, 16.71], [3.12, 11.26, 16.86], [0.99, 11.26, 16.96], [6.15, 9.37, 17.78], [6.15, 13.16, 17.78], [3.88, 9.54, 17.88], [3.88, 12.98, 17.88], [0.78, 9.22, 19.95], [0.8, 13.34, 19.92], [3.06, 9.29, 20.01], [3.06, 13.17, 20.03], [4.05, 7.51, 21.07], [0.04, 7.5, 20.98], [6.15, 11.29, 21.02], [3.7, 11.24, 21.08], [0.79, 7.39, 23.01], [3.22, 7.51, 23.38], [3.01, 11.29, 23.09], [0.9, 11.16, 23.28], [0.78, 9.12, 24.47], [5.77, 13.61, 24.45], [3.89, 9.72, 24.35], [3.6, 13.1, 24.02], [0.74, 16.74, 7.09], [0.74, 20.8, 7.1], [2.82, 16.87, 7.81], [2.82, 20.66, 7.82], [4.04, 15.01, 8.0], [0.05, 15.01, 8.13], [0.13, 18.77, 8.33], [3.8, 18.77, 8.48], [0.68, 15.02, 10.21], [3.14, 15.02, 10.31], [3.12, 18.77, 10.52], [0.99, 18.77, 10.62], [0.01, 16.85, 11.38], [0.01, 20.69, 11.38], [3.89, 17.04, 11.51], [3.89, 20.5, 11.51], [0.8, 16.73, 13.56], [0.8, 20.8, 13.56], [3.07, 16.91, 13.66], [3.07, 20.63, 13.66], [4.06, 15.01, 14.47], [0.05, 15.01, 14.58], [0.06, 18.77, 14.72], [3.76, 18.77, 14.82], [0.69, 15.01, 16.62], [3.14, 15.01, 16.71], [3.12, 18.77, 16.86], [0.99, 18.77, 16.96], [6.15, 16.87, 17.78], [6.15, 20.66, 17.78], [3.88, 17.05, 17.88], [3.88, 20.49, 17.88], [0.86, 16.83, 19.95], [0.88, 20.69, 19.95], [3.13, 17.22, 20.17], [3.16, 20.31, 20.15], [4.06, 15.12, 20.67], [0.03, 15.09, 20.87], [0.16, 18.78, 21.29], [3.94, 18.8, 21.7], [0.62, 14.99, 22.93], [3.03, 15.17, 22.82], [3.4, 19.16, 23.95], [1.24, 18.69, 23.56], [0.78, 16.65, 24.49], [0.73, 20.74, 24.4], [3.97, 16.42, 24.69], [3.83, 21.29, 24.35], [5.53, 6.17, 36.11], [3.99, 7.12, 33.94], [3.99, 5.26, 32.76], [5.53, 6.21, 31.49], [3.98, 7.18, 30.19], [3.98, 5.31, 28.9], [5.52, 6.29, 27.61], [3.99, 7.21, 26.49], [3.99, 3.36, 36.11], [2.45, 4.31, 33.94], [2.45, 2.45, 32.76], [3.99, 3.4, 31.49], [2.44, 4.36, 30.19], [2.47, 2.52, 28.88], [3.97, 3.48, 27.59], [2.43, 4.51, 26.48], [2.45, 6.17, 36.11], [0.91, 7.12, 33.94], [0.91, 5.26, 32.76], [2.45, 6.21, 31.49], [0.91, 7.18, 30.19], [0.89, 5.32, 28.87], [2.44, 6.3, 27.62], [0.9, 7.29, 26.47], [0.91, 3.36, 36.11], [5.53, 4.31, 33.94], [5.53, 2.45, 32.76], [0.91, 3.4, 31.49], [5.53, 4.37, 30.2], [5.51, 2.54, 28.89], [0.91, 3.46, 27.6], [5.51, 4.45, 26.43], [5.53, 0.54, 36.11], [3.99, 1.49, 33.94], [3.99, 22.15, 32.76], [5.53, 0.58, 31.49], [3.99, 1.54, 30.19], [3.99, 22.23, 28.88], [5.52, 0.67, 27.6], [3.99, 1.67, 26.43], [3.99, 20.25, 36.11], [2.45, 21.2, 33.94], [2.45, 19.34, 32.76], [3.99, 20.29, 31.49], [2.45, 21.24, 30.19], [2.44, 19.39, 28.82], [3.97, 20.32, 27.56], [2.45, 21.31, 26.46], [2.45, 0.54, 36.11], [0.91, 1.49, 33.94], [0.91, 22.15, 32.76], [2.45, 0.58, 31.49], [0.91, 1.55, 30.19], [0.91, 22.2, 28.88], [2.47, 0.64, 27.6], [0.92, 1.61, 26.54], [0.91, 20.25, 36.11], [5.53, 21.2, 33.94], [5.53, 19.34, 32.76], [0.91, 20.29, 31.49], [5.53, 21.24, 30.18], [5.51, 19.37, 28.81], [0.88, 20.37, 27.59], [5.45, 21.32, 26.45], [5.53, 17.43, 36.11], [3.99, 18.38, 33.94], [3.99, 16.52, 32.76], [5.53, 17.47, 31.49], [3.98, 18.44, 30.18], [4.0, 16.6, 28.89], [5.56, 17.54, 27.55], [3.98, 18.39, 26.35], [3.99, 14.62, 36.11], [2.45, 15.57, 33.94], [2.45, 13.71, 32.76], [3.99, 14.66, 31.49], [2.45, 15.63, 30.19], [2.47, 13.76, 28.9], [3.98, 14.71, 27.61], [2.44, 15.71, 26.49], [2.45, 17.43, 36.11], [0.91, 18.38, 33.94], [0.91, 16.52, 32.76], [2.45, 17.47, 31.49], [0.9, 18.44, 30.18], [0.9, 16.59, 28.86], [2.42, 17.56, 27.56], [0.92, 18.58, 26.31], [0.91, 14.62, 36.11], [5.53, 15.57, 33.94], [5.53, 13.71, 32.76], [0.91, 14.66, 31.49], [5.53, 15.64, 30.19], [5.51, 13.79, 28.91], [0.92, 14.68, 27.64], [5.53, 15.65, 26.46], [5.53, 11.8, 36.11], [3.99, 12.75, 33.94], [3.99, 10.89, 32.76], [5.53, 11.84, 31.49], [3.99, 12.8, 30.21], [3.99, 10.96, 28.88], [5.54, 11.91, 27.62], [4.0, 12.87, 26.47], [3.99, 8.99, 36.11], [2.45, 9.94, 33.94], [2.45, 8.08, 32.76], [3.99, 9.03, 31.49], [2.45, 9.99, 30.2], [2.44, 8.16, 28.88], [3.98, 9.08, 27.6], [2.45, 10.01, 26.46], [2.45, 11.8, 36.11], [0.91, 12.75, 33.94], [0.91, 10.89, 32.76], [2.45, 11.84, 31.49], [0.91, 12.81, 30.2], [0.92, 10.95, 28.9], [2.47, 11.88, 27.61], [0.92, 12.87, 26.54], [0.91, 8.99, 36.11], [5.53, 9.94, 33.94], [5.53, 8.08, 32.76], [0.91, 9.03, 31.49], [5.53, 9.99, 30.2], [5.52, 8.15, 28.89], [0.89, 9.13, 27.64], [5.48, 10.05, 26.46]], "relaxed_positions_A": [[0.74, 1.72, 7.09], [0.74, 5.78, 7.1], [2.82, 1.86, 7.81], [2.82, 5.64, 7.82], [4.04, 22.52, 8.0], [0.05, 22.52, 8.13], [0.13, 3.75, 8.33], [3.8, 3.75, 8.48], [0.68, 0.0, 10.21], [3.14, 0.0, 10.31], [3.12, 3.75, 10.52], [0.99, 3.75, 10.62], [0.01, 1.83, 11.38], [0.01, 5.68, 11.38], [3.89, 2.02, 11.51], [3.89, 5.49, 11.51], [0.8, 1.72, 13.56], [0.8, 5.79, 13.56], [3.07, 1.9, 13.66], [3.07, 5.61, 13.66], [4.06, 0.0, 14.47], [0.05, 0.0, 14.58], [0.06, 3.75, 14.72], [3.76, 3.75, 14.82], [0.69, 0.0, 16.62], [3.14, 0.0, 16.71], [3.12, 3.75, 16.86], [0.99, 3.75, 16.96], [6.15, 1.86, 17.78], [6.15, 5.65, 17.78], [3.88, 2.03, 17.88], [3.88, 5.47, 17.88], [0.82, 1.64, 19.9], [0.79, 5.83, 19.9], [3.07, 1.9, 20.04], [3.06, 5.73, 20.02], [4.09, 22.44, 20.57], [0.03, 22.44, 20.92], [6.1, 3.73, 20.84], [3.67, 3.81, 21.13], [0.53, 0.01, 22.98], [2.9, 0.14, 22.63], [2.98, 3.78, 23.17], [0.84, 3.73, 23.08], [5.84, 2.33, 24.48], [0.73, 5.58, 24.47], [3.7, 1.97, 23.96], [3.98, 5.27, 24.56], [0.74, 9.23, 7.09], [0.74, 13.29, 7.1], [2.82, 9.37, 7.81], [2.82, 13.15, 7.82], [4.04, 7.5, 8.0], [0.05, 7.51, 8.13], [0.13, 11.26, 8.33], [3.8, 11.26, 8.48], [0.68, 7.51, 10.21], [3.14, 7.51, 10.31], [3.12, 11.26, 10.52], [0.99, 11.26, 10.62], [0.01, 9.34, 11.38], [0.01, 13.19, 11.38], [3.89, 9.53, 11.51], [3.89, 12.99, 11.51], [0.8, 9.23, 13.56], [0.8, 13.29, 13.56], [3.07, 9.4, 13.66], [3.07, 13.12, 13.66], [4.06, 7.51, 14.47], [0.05, 7.51, 14.58], [0.06, 11.26, 14.72], [3.76, 11.26, 14.82], [0.69, 7.51, 16.62], [3.14, 7.51, 16.71], [3.12, 11.26, 16.86], [0.99, 11.26, 16.96], [6.15, 9.37, 17.78], [6.15, 13.16, 17.78], [3.88, 9.54, 17.88], [3.88, 12.98, 17.88], [0.78, 9.23, 19.96], [0.78, 13.34, 19.9], [3.05, 9.31, 20.03], [3.04, 13.2, 20.01], [4.05, 7.51, 21.06], [0.05, 7.5, 20.99], [6.16, 11.31, 21.07], [3.7, 11.28, 21.07], [0.8, 7.4, 23.02], [3.24, 7.54, 23.41], [3.02, 11.31, 23.08], [0.91, 11.24, 23.32], [0.76, 9.16, 24.48], [5.77, 13.58, 24.46], [3.89, 9.75, 24.36], [3.6, 13.11, 24.03], [0.74, 16.74, 7.09], [0.74, 20.8, 7.1], [2.82, 16.87, 7.81], [2.82, 20.66, 7.82], [4.04, 15.01, 8.0], [0.05, 15.01, 8.13], [0.13, 18.77, 8.33], [3.8, 18.77, 8.48], [0.68, 15.02, 10.21], [3.14, 15.02, 10.31], [3.12, 18.77, 10.52], [0.99, 18.77, 10.62], [0.01, 16.85, 11.38], [0.01, 20.69, 11.38], [3.89, 17.04, 11.51], [3.89, 20.5, 11.51], [0.8, 16.73, 13.56], [0.8, 20.8, 13.56], [3.07, 16.91, 13.66], [3.07, 20.63, 13.66], [4.06, 15.01, 14.47], [0.05, 15.01, 14.58], [0.06, 18.77, 14.72], [3.76, 18.77, 14.82], [0.69, 15.01, 16.62], [3.14, 15.01, 16.71], [3.12, 18.77, 16.86], [0.99, 18.77, 16.96], [6.15, 16.87, 17.78], [6.15, 20.66, 17.78], [3.88, 17.05, 17.88], [3.88, 20.49, 17.88], [0.85, 16.83, 19.95], [0.86, 20.71, 19.96], [3.14, 17.22, 20.18], [3.15, 20.32, 20.17], [4.05, 15.12, 20.7], [0.02, 15.09, 20.87], [0.17, 18.78, 21.33], [3.94, 18.8, 21.72], [0.62, 14.97, 22.92], [3.03, 15.18, 22.88], [3.4, 19.15, 24.01], [1.25, 18.67, 23.59], [0.81, 16.61, 24.51], [0.72, 20.69, 24.43], [4.0, 16.4, 24.74], [3.82, 21.29, 24.4], [5.53, 6.18, 36.21], [3.99, 7.13, 34.04], [3.99, 5.27, 32.87], [5.53, 6.22, 31.59], [3.99, 7.17, 30.3], [3.99, 5.32, 28.98], [5.52, 6.27, 27.71], [3.98, 7.16, 26.56], [3.99, 3.36, 36.21], [2.45, 4.31, 34.04], [2.45, 2.45, 32.87], [3.99, 3.4, 31.59], [2.45, 4.36, 30.29], [2.46, 2.5, 28.96], [3.98, 3.46, 27.68], [2.45, 4.48, 26.54], [2.45, 6.18, 36.21], [0.91, 7.13, 34.04], [0.91, 5.27, 32.87], [2.45, 6.22, 31.59], [0.91, 7.17, 30.29], [0.9, 5.32, 28.95], [2.44, 6.27, 27.7], [0.89, 7.25, 26.52], [0.91, 3.36, 36.21], [5.53, 4.31, 34.04], [5.53, 2.45, 32.87], [0.91, 3.4, 31.59], [5.53, 4.36, 30.29], [5.53, 2.51, 28.95], [0.91, 3.46, 27.67], [5.51, 4.45, 26.51], [5.53, 0.55, 36.21], [3.99, 1.5, 34.04], [3.99, 22.16, 32.87], [5.53, 0.58, 31.59], [3.99, 1.55, 30.29], [3.99, 22.24, 28.96], [5.54, 0.66, 27.67], [3.98, 1.64, 26.49], [3.99, 20.25, 36.21], [2.45, 21.2, 34.04], [2.45, 19.34, 32.87], [3.99, 20.29, 31.59], [2.45, 21.25, 30.27], [2.45, 19.37, 28.91], [3.98, 20.33, 27.64], [2.44, 21.31, 26.53], [2.45, 0.55, 36.21], [0.91, 1.5, 34.04], [0.91, 22.16, 32.87], [2.45, 0.58, 31.59], [0.91, 1.55, 30.29], [0.92, 22.22, 28.95], [2.47, 0.63, 27.7], [0.94, 1.62, 26.57], [0.91, 20.25, 36.21], [5.53, 21.2, 34.04], [5.53, 19.34, 32.87], [0.91, 20.29, 31.59], [5.53, 21.25, 30.28], [5.52, 19.38, 28.91], [0.89, 20.36, 27.68], [5.48, 21.32, 26.51], [5.53, 17.44, 36.21], [3.99, 18.39, 34.04], [3.99, 16.53, 32.87], [5.53, 17.48, 31.59], [3.99, 18.43, 30.27], [4.0, 16.56, 28.95], [5.56, 17.55, 27.65], [3.98, 18.39, 26.45], [3.99, 14.62, 36.21], [2.45, 15.57, 34.04], [2.45, 13.71, 32.87], [3.99, 14.66, 31.59], [2.46, 15.62, 30.27], [2.46, 13.73, 28.96], [3.99, 14.66, 27.67], [2.45, 15.68, 26.56], [2.45, 17.44, 36.21], [0.91, 18.39, 34.04], [0.91, 16.53, 32.87], [2.45, 17.48, 31.59], [0.91, 18.43, 30.27], [0.92, 16.58, 28.93], [2.43, 17.54, 27.65], [0.92, 18.54, 26.4], [0.91, 14.62, 36.21], [5.53, 15.57, 34.04], [5.53, 13.71, 32.87], [0.91, 14.66, 31.59], [5.53, 15.62, 30.28], [5.53, 13.74, 28.95], [0.92, 14.65, 27.68], [5.55, 15.65, 26.54], [5.53, 11.81, 36.21], [3.99, 12.76, 34.04], [3.99, 10.9, 32.87], [5.53, 11.85, 31.59], [3.99, 12.8, 30.29], [3.99, 10.95, 28.96], [5.55, 11.88, 27.67], [3.99, 12.82, 26.52], [3.99, 8.99, 36.21], [2.45, 9.94, 34.04], [2.45, 8.08, 32.87], [3.99, 9.03, 31.59], [2.45, 9.99, 30.29], [2.45, 8.12, 28.96], [3.99, 9.05, 27.69], [2.47, 9.96, 26.52], [2.45, 11.81, 36.21], [0.91, 12.76, 34.04], [0.91, 10.9, 32.87], [2.45, 11.85, 31.59], [0.92, 12.8, 30.29], [0.92, 10.95, 28.95], [2.47, 11.84, 27.69], [0.94, 12.83, 26.54], [0.91, 8.99, 36.21], [5.53, 9.94, 34.04], [5.53, 8.08, 32.87], [0.91, 9.03, 31.59], [5.53, 9.99, 30.29], [5.52, 8.13, 28.96], [0.9, 9.1, 27.72], [5.48, 9.99, 26.52]], "largest_force_eV_per_A": 0.041}, "notes_on_the_results": {"warnings": ["The crystals have begun to react or mix, and the values include that. These atoms have lost at least half of their shortest bonds to their own crystal, and are bonded to the other: 2 S of Cu₂MgSiS₄ (from Cu to Ta) and 1 S of Cu₂MgSiS₄ (from Si to Ta)."]}, "run_times": ["structure search with the learned potential PET-MAD and D3 (272 atoms): 425 s on 16 vCPUs (AMD EPYC).", "r²SCAN+rVV10 potentials and edges of a bulk crystal in our DFT code (16 atoms): 19 s on 16 vCPUs (Intel Xeon).", "HSE06 band edges of a bulk crystal in our DFT code (16 atoms): 22 s on 16 vCPUs (Intel Xeon).", "r²SCAN+rVV10 relaxation of a slab in our DFT code, 2 runs (272 atoms): 1,197 to 2,552 s each on 60 vCPUs (Intel Xeon).", "r²SCAN+rVV10 single point of a slab in our DFT code, 2 runs (272 atoms): 505 to 518 s each on 60 vCPUs (Intel Xeon).", "r²SCAN+rVV10 relaxation of a slab in our DFT code, 3 runs (128 to 144 atoms): 243 to 418 s each on 16 vCPUs (AMD EPYC, Intel Xeon).", "r²SCAN+rVV10 single point of a slab in our DFT code, 3 runs (128 to 144 atoms): 181 to 480 s each on 16 vCPUs (Intel Xeon)."]}